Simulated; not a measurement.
{"formula": "HfPd5Sn", "space_group": "P4/mmm", "property": "orbital make-up of the electronic states", "method": {"name": "r²SCAN, with Löwdin's projections of the states", "program": "our DFT code", "known_error": "In our tests on 61 crystals, our DFT code and VASP agreed within 0.05 eV on a centre and 1 point on a share nine times in ten, but another choice of orbitals often changes a share by 10 to 60% of itself, and typically moves a centre by 0.1 eV, or by 0.3 for an early metal's d and 0.7 for a metal's p."}, "notes": ["Our DFT code projects the states on free atoms' orbitals, made orthogonal by Löwdin's method, and our own script averages over energy, so counts and shares are approximate.", "A shell's centre is the mean energy of the middle 80% of its filled states, over all its element's atoms, and its marks are the means around their 10% and 90% points. Its count includes its share of the bonds, so a formally empty shell has one too.", "Energies are from the Fermi level, and states are counted down to −12 eV, or −17 for Hf 5d, Sn 5s and Sn 5p. A shell may have gaps between its marks, so its centre is a mean and needn't be a level. Weight in a distant band can pull a mark far out, and the centre too.", "Densities of states are of both spins, and are converged to about 5%, except beside narrow peaks and in dips. Those at the Fermi level are averaged over about 0.1 eV, so beside a steep edge they take in its tail.", "The rest of the states lies in shells that aren't named, such as most elements' outer s, or in no orbital, as between the atoms. Most metals' empty p shells aren't projected on, so their neighbours' counts and shares take in part of that weight.", "These states are calculated without spin–orbit coupling, which would split Hf 5d and Sn 5p."], "values": {"filled_shells": {"Hf 5d": {"electrons_per_atom": 2.7, "centre_eV": -3.81, "lower_mark_eV": -5.7, "upper_mark_eV": -1.4}, "Pd 4d": {"electrons_per_atom": 9.3, "centre_eV": -3.74, "lower_mark_eV": -5.5, "upper_mark_eV": -2.1}, "Sn 5s": {"electrons_per_atom": 1.4, "centre_eV": -8.44, "lower_mark_eV": -9.7, "upper_mark_eV": -3.1}, "Sn 5p": {"electrons_per_atom": 2.7, "centre_eV": -3.72, "lower_mark_eV": -6.0, "upper_mark_eV": -1.0}}, "states_at_the_fermi_level_per_eV_per_atom": 0.2, "mean_states_per_eV_per_atom_in_ranges_from_the_fermi_level": {"−1.5 to 0 eV": 0.22, "−0.3 to 0 eV": 0.13, "0 to 0.3 eV": 0.33, "0 to 1.5 eV": 0.6}, "shares_at_the_fermi_level_percent": {"Pd 4d": 33, "Sn 5p": 30, "Hf 5d": 12, "Sn 5s": 4, "the rest": 20}, "states_at_the_fermi_level_per_eV_per_atom_of_its_element": {"Hf 5d": 0.17, "Pd 4d": 0.094, "Sn 5s": 0.063, "Sn 5p": 0.43}}, "structure": {"cell": {"a": 4.039, "c": 7.383}, "sites": [["Hf", "1a", 0, 0, 0], ["Pd", "1c", 0.5, 0.5, 0], ["Pd", "4i", 0, 0.5, 0.2607], ["Sn", "1d", 0.5, 0.5, 0.5]], "relaxed_in": "r²SCAN", "starting_structure": "a guess, made by putting other elements into a known structure and scaling its cell"}, "ground_state": {"method": "r²SCAN", "program": "our DFT code", "energy_above_hull_meV_per_atom": 24, "magnetic_order": "none"}, "notes_on_the_results": {"notes": ["Within 1.5 eV of the Fermi level the density of states, per eV and atom and averaged over about 0.1 eV, is highest (1.25) at +0.95 eV. It stays above half of that from +0.73 to +1.23 eV. Within 1.5 eV of the Fermi level it is lowest (0.088) at −0.40 eV."]}, "run_times": {"this_property": ["Our DFT code, r²SCAN single point with density of states (7 atoms, 405 k-points, 2,304-point k-mesh for the density of states): 35 s on 4 vCPUs (AMD EPYC)."]}}